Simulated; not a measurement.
{"formula": "KBa2ReN4", "space_group": "P2_1", "property": "effective masses", "method": {"name": "r²SCAN without spin–orbit coupling or phonons, as the bare bands' conductivity masses, averaged over each edge's carriers at 300 K", "program": "The DFT code and BoltzTraP2 26.3.1", "known_error": "We have no test on bands as narrow as its holes', whose masses depend strongly on the functional, and whose real carriers often hop as small polarons, while in our tests the electrons' masses of 12 semiconductors were 8% off HSE06's."}, "notes": ["A carrier's mass is the harmonic mean over directions.", "The distance to the next band is the least at one k-point, among the states within 0.1 eV of the edge.", "Coordinates of k are in the reciprocal axes of the conventional cell.", "The remaining notes are on the crystal's structure and ground state.", "The gap in r²SCAN is typically 20 to 30% too narrow, by our tests."], "structure": {"cell": {"a": 6.365, "b": 6.202, "c": 8.169, "beta": 97.92}, "sites": [["K", "2a", 0.2196, 0, 0.197], ["Ba", "2a", 0.2656, 0.4557, 0.4911], ["Ba", "2a", 0.287, 0.5218, 0.9922], ["Re", "2a", 0.2594, 0.981, 0.7242], ["N", "2a", 0.0441, 0.919, 0.8429], ["N", "2a", 0.1562, 0.0096, 0.5086], ["N", "2a", 0.4039, 0.2294, 0.7885], ["N", "2a", 0.4529, 0.7649, 0.7544]], "relaxed_in": "r²SCAN", "starting_structure": "a guess, made by putting other elements into another crystal's structure, and relaxing or resizing it with learned potentials"}, "values": {"electron_mass_mₑ": 1.3, "electron_masses_by_direction_mₑ": {"along b": 0.8, "at 12° from c": 1.2, "at 12° from the normal to the bc plane": 3.9}, "electron_density_of_states_mass_mₑ": 1.5, "effective_density_of_conduction_states_at_300_K_per_cm3": 4.7e+19, "conduction_bottom_at": "Γ", "distance_to_the_next_conduction_band_eV": 0.16, "hole_mass_mₑ": 5.2, "hole_masses_by_direction_mₑ": {"at 3° from c": 3.2, "along b": 6.0, "at 3° from the normal to the bc plane": 9.3}, "hole_density_of_states_mass_mₑ": 9.3, "effective_density_of_valence_states_at_300_K_per_cm3": 7.1e+20, "valence_top_at": "near k = (0.22, 0, −0.11)", "distance_to_the_next_valence_band_eV": 0.0}, "ground_state": {"method": "r²SCAN", "program": "dft", "energy_above_hull_meV_per_atom": 0, "magnetic_order": "none"}, "run_times": {"this_property": ["r²SCAN single point with band energies, 5 runs (16 atoms, 36 k-points): from 15 s (bands at 261 k-points) to 36 s (bands at 277 k-points) on 16 vCPUs, summing to 2.2 min.", "r²SCAN single point with band energies (16 atoms, 36 k-points, bands at 1 k-point): 16 s on 4 vCPUs (Intel Xeon).", "BoltzTraP2, band interpolation and Boltzmann transport (16 atoms, 9 bands, 559 irreducible k-points): 7 s on 4 vCPUs (Intel Xeon).", "Together these used 36 vCPU-minutes."]}}